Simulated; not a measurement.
{"material": "P2₁/c TaON(100) on P-3m1 CaZn₂As₂(0001)", "family": "junctions of semiconductors and insulators", "design": {"substrate": "CaZn2As2", "film": "TaON", "fit": 1}, "method": "One abrupt interface between two stoichiometric slabs in vacuum, at 0 K, with the film strained to the substrate. Each crystal was relaxed beforehand in r²SCAN+rVV10 in VASP. The learned potential PET-MAD ranked its faces and endings, and with D3 chose the arrangement, and but for a ferromagnet set the film's thinning and inner displacements and each slab's far face, which DFT holds as they are. r²SCAN+rVV10 in our DFT code (PAW, 480 eV, dipole correction) relaxed up to 6 Å on each side of the interface, and the same atoms of each slab alone, for up to three pairs of endings. The values are those of the pair with the highest work of separation less what its two cuts cost in the potential. Band edges are those of the unstrained bulk crystals in HSE06, plus any spin–orbit shift from r²SCAN in VASP, lined up by the atoms' potentials in each slab's middle, and followed to the interface along any field there.", "check_against_measurements": {"summary": "The valence offsets were compared with published measurements on 103 pairs, whatever face was measured, and the conduction offsets on 40, many of them derived from measured gaps. They were 0.91 and 0.93 eV off (root mean square). Half of the valence offsets were within 0.38 eV, but 19 missed by over 1 eV, and the worst by 3.9 eV. Sorted afterwards, those with a face that is said to be made neutral by a partly filled plane, or with a warning of a field, did no better than predicting no change, and those with a gap of over 6 eV were about 1.2 eV off. The work and the dipole are unchecked. About a fifth of the library was added after this comparison: most of its magnets, ordered alloys and semimetals, every crystal of over 24 atoms, and those with Pr, Nd or a noble gas.", "properties": {"valence offset": {"bar": "missed, with a mean error in a change of 0.92 eV, against a bar of 0.35 and 1.76 for predicting no change", "least_change_taken_as_resolved": "0.95 eV"}, "conduction offset": {"bar": "missed, with a mean error in a change of 0.70 eV, against a bar of 0.35 and 1.42 for predicting no change", "least_change_taken_as_resolved": "0.95 eV"}}}, "warnings": ["Nothing tests whether the two crystals would react, or whether this interface could be grown. Other faces, endings or oxygen contents can give very different values."], "caution": "Some of these results are doubtful; see the notes after them.", "substrate": {"formula": "CaZn2As2", "space_group": "P-3m1", "lattice_lengths_A": [4.134, 4.134, 6.963], "face": "(0001)", "cells_in_the_ending": 1, "outer_planes_before_relaxing": "Zn, As at 0.8 Å, Ca at 2.6 Å", "hse06_gap_eV": 1.21, "spin_orbit_coupling_included": true, "bare_ionisation_energy_eV": 4.57, "bare_electron_affinity_eV": 3.36}, "film": {"formula": "TaON", "space_group": "P2_1/c", "lattice_lengths_A": [4.957, 5.031, 5.174], "face": "(100)", "cells_in_the_ending": 1, "outer_planes_before_relaxing": "O₂, Ta₂ at 1.1 Å, N₂ at 1.9 Å, N₂ at 2.4 Å", "hse06_gap_eV": 3.08, "spin_orbit_coupling_included": true, "bare_ionisation_energy_eV": 7.73, "bare_electron_affinity_eV": 4.65}, "fit": "3 cells of TaON(100) on 5 of CaZn₂As₂(0001), with [011] along [1-100], in 74.0 Å² and 244 atoms; the film is strained by −0.3% and −5.0% in the plane and +1.8% along its normal", "values": {"valence_offset_eV": -2.93, "conduction_offset_eV": -1.07, "work_of_separation_J_per_m2": 0.63, "shortest_distance_across_A": 2.06, "interface_dipole_eV": 0.22, "alignment": "staggered (type II), with the lower conduction edge in TaON and the higher valence edge in CaZn₂As₂"}, "standard_errors": {"valence_offset_eV": 0.2, "conduction_offset_eV": 0.2}, "definitions": {"valence_offset_eV": "The film's valence edge less the substrate's.", "conduction_offset_eV": "The film's conduction edge less the substrate's.", "work_of_separation_J_per_m2": "The energy to part the interface into two relaxed slabs, with the film still strained.", "shortest_distance_across_A": "The shortest distance between an atom of the substrate and one of the film.", "interface_dipole_eV": "How far joining raises the film's levels against the substrate's, from where a common vacuum level puts them.", "standard_errors": "Rough allowances for tied endings, a field in a slab or charge in r²SCAN's bands. They aren't statistical, and leave out the method's own error."}, "search": ["the learned potential PET-MAD, with D3's dispersion, relaxed 32 placings, and has a work of separation of 0.77 J/m² for this one", "CaZn₂As₂ ends, before relaxing and in one cell of its face, in Zn, As at 0.8 Å, Ca at 2.6 Å", "TaON ends, before relaxing and in one cell of its face, in O₂, Ta₂ at 1.1 Å, N₂ at 1.9 Å, N₂ at 2.4 Å"], "other_endings": [], "bonding": "shortest distance across 2.06 Å (O–Zn, the film's atom first); contacts within 1.17 times their covalent radii and 0.7 Å of both atoms' shortest: O–Zn 5.4 per nm² at 2.06–2.14 Å", "structure": {"cell_A": [[0.0, 7.16, 0.0], [-10.334, -3.58, 0.0], [0.0, 0.0, 60.48]], "symbols": "Zn As Ca As Zn Zn As Ca As Zn Zn As Ca As Zn Zn As Ca As Zn Zn As Ca As Zn Zn As Ca As Zn Zn As Ca As Zn Zn As Ca As Zn Zn As Ca As Zn Zn As Ca As Zn Zn As Ca As Zn Zn As Ca As Zn Zn As Ca As Zn Zn As Ca As Zn Zn As Ca As Zn Zn As Ca As Zn Zn As Ca As Zn Zn As Ca As Zn Zn As Ca As Zn Zn As Ca As Zn O O Ta Ta N N N N Ta Ta O O O O Ta Ta N N N N Ta Ta O O O O Ta Ta N N N N Ta Ta O O O O Ta Ta N N N N Ta Ta O O O O Ta Ta N N N N Ta Ta O O O O Ta Ta N N N N Ta Ta O O O O Ta Ta N N N N Ta Ta O O O O Ta Ta N N N N Ta Ta O O O O Ta Ta N N N N Ta Ta O O O O Ta Ta N N N N Ta Ta O O O O Ta Ta N N N N Ta Ta O O O O Ta Ta N N N N Ta Ta O O", "substrate_atoms": 100, "positions_from_the_learned_potential_A": [[-6.2, 1.19, 6.81], [-8.27, 2.39, 7.18], [-8.26, 0.0, 9.12], [-6.2, 1.19, 10.92], [-8.27, 2.39, 11.69], [-6.2, 1.19, 13.5], [-8.27, 2.39, 14.27], [-8.27, -0.0, 16.08], [-6.2, 1.19, 17.88], [-8.27, 2.39, 18.65], [-6.2, 1.19, 20.46], [-8.27, 2.39, 21.24], [-8.27, -0.0, 23.04], [-6.2, 1.19, 24.84], [-8.27, 2.39, 25.61], [-6.2, 1.19, 27.43], [-8.25, 2.38, 28.18], [-8.2, -0.01, 30.1], [-6.22, 1.19, 32.1], [-8.45, 2.27, 32.53], [-2.07, 1.19, 6.81], [-4.14, 2.39, 7.18], [-4.13, 0.0, 9.12], [-2.07, 1.19, 10.92], [-4.13, 2.39, 11.69], [-2.07, 1.19, 13.5], [-4.13, 2.39, 14.27], [-4.13, -0.0, 16.08], [-2.07, 1.19, 17.88], [-4.13, 2.39, 18.65], [-2.07, 1.19, 20.46], [-4.13, 2.39, 21.24], [-4.13, -0.0, 23.04], [-2.07, 1.19, 24.84], [-4.13, 2.39, 25.61], [-2.07, 1.19, 27.43], [-4.16, 2.39, 28.16], [-4.19, 0.03, 30.05], [-2.09, 1.23, 31.57], [-4.12, 2.52, 32.45], [-4.13, 4.77, 6.81], [-6.2, -1.19, 7.18], [-6.2, 3.58, 9.12], [-4.13, 4.77, 10.92], [-6.2, -1.19, 11.69], [-4.13, 4.77, 13.5], [-6.2, -1.19, 14.27], [-6.2, 3.58, 16.08], [-4.13, 4.77, 17.88], [-6.2, -1.19, 18.65], [-4.13, 4.77, 20.46], [-6.2, -1.19, 21.24], [-6.2, 3.58, 23.04], [-4.13, 4.77, 24.84], [-6.2, -1.19, 25.61], [-4.13, 4.77, 27.43], [-6.2, -1.21, 28.19], [-6.19, 3.58, 30.15], [-3.99, 4.88, 31.78], [-6.14, -1.26, 32.53], [-8.27, -2.39, 6.81], [-0.0, 2.39, 7.18], [-10.33, -3.57, 9.12], [-8.27, -2.39, 10.92], [0.0, 2.39, 11.69], [-8.27, -2.39, 13.5], [0.0, 2.39, 14.27], [0.0, 0.0, 16.08], [-8.27, -2.39, 17.88], [0.0, 2.39, 18.65], [-8.27, -2.39, 20.46], [0.0, 2.39, 21.24], [0.0, 0.0, 23.04], [-8.27, -2.39, 24.84], [0.0, 2.39, 25.61], [-8.27, -2.39, 27.43], [-10.32, -1.19, 28.16], [-10.32, 3.55, 29.96], [-8.29, -2.49, 31.94], [-0.03, 2.36, 32.12], [-10.33, 1.19, 6.81], [-2.07, 5.97, 7.18], [-2.06, 3.58, 9.12], [-0.0, 4.77, 10.92], [-2.07, 5.97, 11.69], [0.0, 4.77, 13.5], [-2.07, 5.97, 14.27], [-2.07, 3.58, 16.08], [0.0, 4.77, 17.88], [-2.07, 5.97, 18.65], [0.0, 4.77, 20.46], [-2.07, 5.97, 21.24], [-2.07, 3.58, 23.04], [0.0, 4.77, 24.84], [-2.07, 5.97, 25.61], [0.0, 4.77, 27.43], [-2.08, 5.98, 28.14], [-2.11, 3.61, 29.92], [-0.08, 4.72, 31.63], [-1.92, 6.13, 32.51], [-0.44, 2.94, 53.63], [-9.25, -2.62, 53.67], [-7.74, 4.47, 52.49], [-0.39, 1.39, 52.49], [-2.32, 1.13, 51.84], [-0.62, 6.48, 51.88], [-0.68, 2.94, 51.14], [-9.25, -2.39, 51.12], [-2.18, -0.45, 50.49], [-9.44, 2.74, 50.47], [-9.84, 1.17, 49.36], [-0.65, -0.02, 49.35], [-9.77, -1.24, 48.67], [-8.66, 3.5, 48.67], [-7.09, 3.99, 47.56], [-10.22, -2.85, 47.57], [-1.72, 0.56, 46.78], [-0.05, 5.89, 46.82], [-0.11, 2.37, 46.27], [-8.67, -2.96, 46.23], [-1.63, 6.1, 45.5], [-8.84, 2.19, 45.49], [-2.41, 0.6, 44.37], [-0.08, 6.59, 44.37], [-9.22, -1.83, 43.72], [-8.09, 2.93, 43.71], [-9.98, -0.16, 42.59], [-9.67, 3.74, 42.59], [-1.18, -0.01, 41.81], [-9.83, 1.74, 41.85], [-9.89, -1.78, 41.3], [-8.13, 3.63, 41.26], [-1.08, 5.53, 40.52], [-1.4, 1.63, 40.51], [-1.86, 0.01, 39.39], [-9.85, 2.45, 39.39], [-8.65, -2.39, 38.7], [-0.64, 2.36, 38.7], [-9.43, -0.76, 37.6], [-9.08, 3.18, 37.61], [-0.6, 6.54, 36.88], [-2.36, 1.16, 36.97], [-9.33, -2.37, 36.24], [-7.53, 3.07, 36.23], [-0.44, 5.01, 35.57], [-0.91, 0.97, 35.59], [-1.11, 6.53, 34.41], [-9.18, 1.73, 34.43], [-7.32, 2.94, 53.63], [-5.81, 0.96, 53.67], [-4.3, 0.89, 52.49], [-7.28, 1.39, 52.49], [-9.21, 1.13, 51.84], [-7.51, -0.68, 51.88], [-7.57, 2.94, 51.14], [-5.8, 1.19, 51.12], [-9.07, -0.45, 50.49], [-6.0, -0.84, 50.47], [-6.39, 4.74, 49.36], [-7.54, -0.02, 49.35], [-6.32, 2.34, 48.67], [-5.21, -0.08, 48.67], [-3.64, 0.41, 47.56], [-6.77, 0.73, 47.57], [-8.61, 0.56, 46.78], [-6.94, -1.27, 46.82], [-7.0, 2.37, 46.27], [-5.23, 0.62, 46.23], [-8.52, -1.06, 45.5], [-5.39, -1.38, 45.49], [-9.3, 0.6, 44.37], [-6.97, -0.57, 44.37], [-5.78, 1.75, 43.72], [-4.65, -0.65, 43.71], [-6.54, 3.42, 42.59], [-6.23, 0.16, 42.59], [-8.07, -0.01, 41.81], [-6.39, -1.84, 41.85], [-6.45, 1.8, 41.3], [-4.68, 0.05, 41.26], [-7.97, -1.63, 40.52], [-8.29, 1.63, 40.51], [-8.76, 0.01, 39.39], [-6.4, -1.12, 39.4], [-5.19, 1.19, 38.71], [-7.53, 2.34, 38.71], [-5.99, 2.83, 37.62], [-5.63, -0.4, 37.63], [-7.49, -0.6, 36.94], [-9.25, 1.16, 36.91], [-5.86, 1.22, 36.26], [-4.09, -0.53, 36.2], [-7.37, -2.12, 35.61], [-7.73, 0.99, 35.58], [-7.94, -0.57, 34.49], [-5.83, -1.98, 34.41], [-3.88, -0.64, 53.63], [-2.36, 4.54, 53.67], [-0.85, 4.47, 52.49], [-3.84, 4.97, 52.49], [-5.77, 4.71, 51.84], [-4.06, 2.9, 51.88], [-4.13, -0.63, 51.14], [-2.36, 4.77, 51.12], [-5.62, 3.13, 50.49], [-2.55, 2.74, 50.47], [-2.95, 1.17, 49.36], [-4.09, 3.56, 49.35], [-2.88, 5.92, 48.67], [-1.77, 3.5, 48.67], [-0.2, 3.99, 47.56], [-3.33, 4.31, 47.57], [-5.17, 4.14, 46.78], [-3.49, 2.31, 46.82], [-3.55, -1.21, 46.27], [-1.79, 4.2, 46.23], [-5.08, 2.52, 45.5], [-1.95, 2.19, 45.49], [-5.85, 4.18, 44.37], [-3.53, 3.01, 44.37], [-2.33, 5.33, 43.72], [-1.2, 2.93, 43.71], [-3.09, -0.16, 42.59], [-2.78, 3.74, 42.59], [-4.62, 3.57, 41.81], [-2.94, 1.74, 41.85], [-3.01, 5.38, 41.3], [-1.24, 3.63, 41.26], [-4.53, 1.95, 40.52], [-4.84, 5.21, 40.51], [-5.32, 3.6, 39.4], [-2.96, 2.46, 39.4], [-1.76, 4.77, 38.7], [-4.08, -1.24, 38.71], [-2.54, -0.77, 37.61], [-2.18, 3.19, 37.61], [-4.05, 3.0, 36.92], [-5.8, 4.75, 36.92], [-2.42, 4.79, 36.22], [-0.66, 3.04, 36.17], [-3.89, 1.44, 35.64], [-4.32, 4.58, 35.57], [-4.41, 2.98, 34.44], [-2.38, 1.55, 34.46]], "relaxed_positions_A": [[-6.2, 1.19, 6.81], [-8.27, 2.39, 7.18], [-8.26, 0.0, 9.12], [-6.2, 1.19, 10.92], [-8.27, 2.39, 11.69], [-6.2, 1.19, 13.5], [-8.27, 2.39, 14.27], [-8.27, 0.0, 16.08], [-6.2, 1.19, 17.88], [-8.27, 2.39, 18.65], [-6.2, 1.19, 20.46], [-8.27, 2.39, 21.24], [-8.27, 0.0, 23.04], [-6.2, 1.19, 24.84], [-8.27, 2.39, 25.61], [-6.2, 1.19, 27.43], [-8.25, 2.38, 28.2], [-8.23, -0.02, 30.08], [-6.22, 1.18, 32.18], [-8.43, 2.27, 32.53], [-2.07, 1.19, 6.81], [-4.14, 2.39, 7.18], [-4.13, 0.0, 9.12], [-2.07, 1.19, 10.92], [-4.13, 2.39, 11.69], [-2.07, 1.19, 13.5], [-4.13, 2.39, 14.27], [-4.13, 0.0, 16.08], [-2.07, 1.19, 17.88], [-4.13, 2.39, 18.65], [-2.07, 1.19, 20.46], [-4.13, 2.39, 21.24], [-4.13, 0.0, 23.04], [-2.07, 1.19, 24.84], [-4.13, 2.39, 25.61], [-2.07, 1.19, 27.43], [-4.16, 2.39, 28.18], [-4.17, 0.01, 30.02], [-2.1, 1.22, 31.6], [-4.1, 2.5, 32.43], [-4.13, 4.77, 6.81], [-6.2, -1.19, 7.18], [-6.2, 3.58, 9.12], [-4.13, 4.77, 10.92], [-6.2, -1.19, 11.69], [-4.13, 4.77, 13.5], [-6.2, -1.19, 14.27], [-6.2, 3.58, 16.08], [-4.13, 4.77, 17.88], [-6.2, -1.19, 18.65], [-4.13, 4.77, 20.46], [-6.2, -1.19, 21.24], [-6.2, 3.58, 23.04], [-4.13, 4.77, 24.84], [-6.2, -1.19, 25.61], [-4.13, 4.77, 27.43], [-6.21, -1.21, 28.21], [-6.2, 3.56, 30.12], [-4.0, 4.87, 31.81], [-6.15, -1.27, 32.5], [-8.27, -2.39, 6.81], [-0.0, 2.39, 7.18], [-10.33, -3.57, 9.12], [-8.27, -2.39, 10.92], [0.0, 2.39, 11.69], [-8.27, -2.39, 13.5], [0.0, 2.39, 14.27], [0.0, 0.0, 16.08], [-8.27, -2.39, 17.88], [0.0, 2.39, 18.65], [-8.27, -2.39, 20.46], [0.0, 2.39, 21.24], [0.0, 0.0, 23.04], [-8.27, -2.39, 24.84], [0.0, 2.39, 25.61], [-8.27, -2.39, 27.43], [-10.32, -1.2, 28.17], [-10.33, 3.53, 29.97], [-8.31, -2.49, 32.02], [-0.04, 2.34, 32.16], [-10.33, 1.19, 6.81], [-2.07, 5.97, 7.18], [-2.06, 3.58, 9.12], [-0.0, 4.77, 10.92], [-2.07, 5.97, 11.69], [0.0, 4.77, 13.5], [-2.07, 5.97, 14.27], [-2.07, 3.58, 16.08], [0.0, 4.77, 17.88], [-2.07, 5.97, 18.65], [0.0, 4.77, 20.46], [-2.07, 5.97, 21.24], [-2.07, 3.58, 23.04], [0.0, 4.77, 24.84], [-2.07, 5.97, 25.61], [0.0, 4.77, 27.43], [-2.08, 5.98, 28.15], [-2.1, 3.6, 29.9], [-0.08, 4.7, 31.71], [-1.95, 6.11, 32.51], [-0.43, 2.96, 53.63], [-9.25, -2.6, 53.67], [-7.74, 4.49, 52.49], [-0.39, 1.41, 52.49], [-2.32, 1.15, 51.84], [-0.62, 6.5, 51.88], [-0.68, 2.96, 51.14], [-9.24, -2.37, 51.13], [-2.18, -0.43, 50.49], [-9.44, 2.76, 50.47], [-9.84, 1.18, 49.36], [-0.64, -0.0, 49.35], [-9.76, -1.22, 48.67], [-8.65, 3.52, 48.67], [-7.09, 4.01, 47.56], [-10.22, -2.83, 47.57], [-1.72, 0.58, 46.79], [-0.05, 5.91, 46.82], [-0.11, 2.39, 46.27], [-8.67, -2.94, 46.23], [-1.63, 6.12, 45.5], [-8.84, 2.21, 45.49], [-2.41, 0.62, 44.37], [-0.08, 6.61, 44.37], [-9.22, -1.81, 43.72], [-8.09, 2.95, 43.71], [-9.98, -0.14, 42.59], [-9.67, 3.76, 42.6], [-1.18, 0.01, 41.81], [-9.83, 1.76, 41.85], [-9.89, -1.76, 41.3], [-8.13, 3.65, 41.26], [-1.08, 5.55, 40.52], [-1.4, 1.64, 40.51], [-1.85, 0.04, 39.4], [-9.86, 2.47, 39.39], [-8.65, -2.38, 38.73], [-0.63, 2.38, 38.73], [-9.43, -0.74, 37.6], [-9.08, 3.2, 37.61], [-0.61, 6.55, 36.89], [-2.36, 1.18, 36.99], [-9.33, -2.37, 36.26], [-7.51, 3.08, 36.24], [-0.42, 5.01, 35.56], [-0.9, 0.96, 35.59], [-1.11, 6.55, 34.43], [-9.18, 1.77, 34.46], [-7.32, 2.96, 53.63], [-5.81, 0.98, 53.67], [-4.29, 0.91, 52.49], [-7.28, 1.41, 52.49], [-9.21, 1.15, 51.84], [-7.51, -0.66, 51.88], [-7.57, 2.96, 51.14], [-5.8, 1.21, 51.13], [-9.07, -0.43, 50.49], [-6.0, -0.82, 50.47], [-6.39, 4.76, 49.36], [-7.53, -0.0, 49.35], [-6.32, 2.36, 48.67], [-5.21, -0.06, 48.67], [-3.64, 0.43, 47.56], [-6.77, 0.75, 47.57], [-8.61, 0.58, 46.79], [-6.94, -1.25, 46.82], [-7.0, 2.39, 46.27], [-5.23, 0.63, 46.23], [-8.52, -1.04, 45.5], [-5.39, -1.37, 45.49], [-9.3, 0.62, 44.37], [-6.97, -0.55, 44.37], [-5.78, 1.77, 43.72], [-4.65, -0.63, 43.71], [-6.54, 3.44, 42.59], [-6.23, 0.18, 42.6], [-8.06, 0.01, 41.81], [-6.39, -1.82, 41.85], [-6.45, 1.82, 41.3], [-4.68, 0.07, 41.26], [-7.97, -1.61, 40.52], [-8.29, 1.64, 40.51], [-8.75, 0.05, 39.4], [-6.41, -1.1, 39.4], [-5.2, 1.2, 38.74], [-7.52, 2.37, 38.73], [-5.98, 2.85, 37.62], [-5.63, -0.38, 37.62], [-7.49, -0.58, 36.95], [-9.26, 1.19, 36.93], [-5.85, 1.22, 36.29], [-4.07, -0.53, 36.2], [-7.37, -2.12, 35.6], [-7.72, 0.99, 35.58], [-7.99, -0.55, 34.51], [-5.84, -1.95, 34.42], [-3.88, -0.62, 53.63], [-2.36, 4.56, 53.67], [-0.85, 4.49, 52.49], [-3.84, 4.99, 52.49], [-5.77, 4.73, 51.84], [-4.06, 2.92, 51.88], [-4.13, -0.62, 51.14], [-2.36, 4.79, 51.13], [-5.62, 3.15, 50.49], [-2.55, 2.76, 50.47], [-2.95, 1.18, 49.36], [-4.09, 3.58, 49.35], [-2.88, 5.94, 48.67], [-1.76, 3.52, 48.67], [-0.2, 4.01, 47.56], [-3.33, 4.33, 47.57], [-5.17, 4.16, 46.79], [-3.49, 2.33, 46.82], [-3.55, -1.19, 46.27], [-1.78, 4.21, 46.23], [-5.08, 2.54, 45.5], [-1.95, 2.21, 45.49], [-5.85, 4.2, 44.37], [-3.53, 3.03, 44.37], [-2.33, 5.35, 43.72], [-1.2, 2.95, 43.71], [-3.09, -0.14, 42.59], [-2.78, 3.76, 42.6], [-4.62, 3.59, 41.81], [-2.94, 1.76, 41.85], [-3.0, 5.4, 41.3], [-1.24, 3.65, 41.26], [-4.53, 1.97, 40.52], [-4.84, 5.22, 40.51], [-5.31, 3.63, 39.4], [-2.97, 2.48, 39.4], [-1.76, 4.78, 38.72], [-4.07, -1.21, 38.73], [-2.53, -0.76, 37.6], [-2.18, 3.21, 37.61], [-4.05, 3.02, 36.92], [-5.8, 4.78, 36.93], [-2.41, 4.79, 36.23], [-0.63, 3.05, 36.19], [-3.88, 1.44, 35.64], [-4.31, 4.57, 35.56], [-4.44, 2.99, 34.45], [-2.37, 1.6, 34.48]], "largest_force_eV_per_A": 0.05}, "notes_on_the_results": {"warnings": ["The slab of TaON carries a field, by which its levels are put 0.20 eV lower at the interface than in its middle. The values are less sure for that.", "In the slab of TaON, the elements' potentials have shifted from the bulk's by amounts that differ by 0.26 eV, and their mean places its edges.", "In r²SCAN's narrower gaps the two crystals' bands overlap, so charge that passes between them may make the offsets too small."]}, "run_times": ["structure search with the learned potential PET-MAD and D3 (244 atoms): 337 s on 16 vCPUs (Intel Xeon).", "r²SCAN+rVV10 potentials and edges of a bulk crystal in our DFT code, 2 runs (5 to 12 atoms): 6 to 8 s each on 16 vCPUs (AMD EPYC, Intel Xeon).", "HSE06 band edges of a bulk crystal in our DFT code, 2 runs (5 to 12 atoms): 8 to 12 s each on 16 vCPUs (AMD EPYC, Intel Xeon).", "r²SCAN+rVV10 relaxation of a slab in our DFT code, 3 runs (100 to 244 atoms): 78 to 1,172 s each on 16 vCPUs (AMD EPYC).", "r²SCAN+rVV10 single point of a slab in our DFT code, 3 runs (100 to 244 atoms): 88 to 573 s each on 16 vCPUs (AMD EPYC, Intel Xeon)."]}